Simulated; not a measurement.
{"material": "P-62m Pd₂Si(0001) on R3m MoS₂(0001)", "family": "metals on semiconductors and insulators", "design": {"substrate": "MoS2 R3m", "film": "Pd2Si", "fit": 1}, "method": "One abrupt interface between two stoichiometric slabs in vacuum, at 0 K, with the film strained to the substrate. Indices are on the axes of each space group's standard setting. Each crystal was relaxed beforehand in r²SCAN+rVV10 in VASP. The learned potential PET-MAD ranked its faces and endings, and with D3 chose the arrangement, and but for magnetic metals and some other magnets set the film's thinning and inner displacements and each slab's far face, which DFT holds as they are. r²SCAN+rVV10 in our DFT code (PAW, 480 eV, dipole correction) relaxed up to 6 Å on each side of the interface, and the same atoms of each slab alone, for up to three pairs of endings. The values are those of the pair with the highest work of separation less the cost of its two cuts, which is the potential's less what the bare slabs gain in DFT. Band edges are those of the unstrained bulk crystals in HSE06, plus any spin–orbit shift from r²SCAN in VASP, lined up by the atoms' potentials in each slab's middle, and followed to the interface along any field there.", "check_against_measurements": {"summary": "The barriers were compared with published measurements on 249 pairs, whatever face was measured and with a pair's two barriers related by its measured gap, and were 0.45 eV off for electrons and 0.53 for holes (root mean square), with the largest misses on wide gaps. Their differences between two substrates under one metal beat predicting none, though for electrons only narrowly without the gaps of over 5 eV, but those between two metals on one substrate didn't: they were 0.44 eV off against 0.38, though 70% of those measured at 0.2 eV or more had the right sign. The works were compared with those of 62 pairs, mostly from liquid drops on ceramics or glass and then raised by 28% (the median by which the solid metals' calculated surface energies exceed their liquids' measured surface tensions), and were 0.76 J/m² too high on average, most of all on nitrides, SiC and diamond, and their differences were worse than predicting none (1.04 against 0.54 J/m²). The dipole is unchecked. Where two metals' barriers were calculated to differ by 0.65 eV or more, the measured difference was typically a third of that, so a ranking of metals is the calculation's, and may not hold in real contacts. The 25 electron barriers that were calculated at 0.6 eV or less, with 1.5 eV or more for holes, were 0.5 eV too low on average. About a fifth of the library was added after this comparison: most of its magnets, ordered alloys and semimetals, every crystal of over 24 atoms, and those with Pr, Nd or a noble gas. Eleven electron barriers with those metals, seven of them Cr's, were then 0.77 eV off, or 0.43 without Cr on BN, which was 2.2 eV too low. Three more were stopped unfinished.", "properties": {"electron barrier": {"bar": "missed, with an error in a change of substrate of 0.63 eV, against a bar of 0.40 and 1.31 for predicting no change", "least_change_taken_as_resolved": "0.65 eV"}, "hole barrier": {"bar": "missed, with an error in a change of substrate of 0.80 eV, against a bar of 0.40 and 1.71 for predicting no change", "least_change_taken_as_resolved": "0.8 eV"}}, "failed": {"a barrier's change between two metals on one substrate": "an error of 0.44 eV, against a bar of 0.40 and 0.38 for predicting no change", "work of separation": "an error in a change of 1.04 J/m², against a bar of 0.45 and 0.54 for predicting no change"}}, "known_limit": "Against measurements of liquid metals on crystals with a gap, this method's works of separation did worse than predicting no change. They are those of ideal, clean faces, and can be many times the measured ones, above all on diamond, SiC and nitrides. Our DFT code often warns that a k-mesh, which is shifted off Γ, lacks the crystal's symmetry. For 107 bulk crystals with that warning, the HSE06 gaps were within 0.1 eV of VASP's. Its effect on the slabs is untested.", "warnings": ["Nothing tests how far the two crystals would react in time, or whether this interface could be grown. Other faces, endings or oxygen contents can give very different values."], "substrate": {"formula": "MoS2", "space_group": "R3m", "lattice_lengths_A": [3.178, 3.178, 18.608], "face": "(0001)", "cells_in_the_ending": 1, "outer_planes_before_relaxing": "S, Mo at 1.6 Å", "on_the_relaxed_bare_face": "each element's outermost atom lies at a depth of 0.0 Å for S and 1.6 Å for Mo", "hse06_gap_eV": 1.41, "r2scan_rvv10_gap_without_spin_orbit_coupling_eV": 1.02, "spin_orbit_coupling_included": true, "bare_ionisation_energy_eV": 5.74, "bare_electron_affinity_eV": 4.33}, "film": {"formula": "Pd2Si", "space_group": "P-62m", "lattice_lengths_A": [6.466, 6.466, 3.492], "face": "(0001)", "cells_in_the_ending": 1, "outer_planes_before_relaxing": "Pd₃Si, Pd₃Si₂ at 1.7 Å", "on_the_relaxed_bare_face": "each element's outermost atom lies at a depth of 0.0 Å for Si and 0.1 Å for Pd", "note": "The lattice lengths are the unstrained crystal's, and the bare levels the strained film's.", "bare_work_function_eV": 4.66}, "fit": "1 cell of Pd₂Si(0001) on 4 of MoS₂(0001), with [11-20] along [1-210], in 35.0 Å² and 84 atoms; the film is strained by −1.7% and −1.7% in the plane and +3.0% along its normal", "values": {"electron_barrier_eV": 0.45, "hole_barrier_eV": 0.96, "work_of_separation_J_per_m2": 1.15, "shortest_distance_across_A": 2.37, "interface_dipole_eV": -0.12}, "standard_errors": {}, "definitions": {"electron_barrier_eV": "The substrate's conduction edge less the Fermi level.", "hole_barrier_eV": "The Fermi level less the substrate's valence edge.", "work_of_separation_J_per_m2": "The energy to part the interface into two relaxed slabs, with the film still strained.", "shortest_distance_across_A": "The shortest distance between an atom of the substrate and one of the film.", "interface_dipole_eV": "How far joining raises the film's levels against the substrate's, from where a common vacuum level puts them."}, "search": ["the learned potential PET-MAD, with D3's dispersion, relaxed 32 placings of 2 pairs of endings, and has a work of separation of 1.32 J/m² for this one", "MoS₂ ends, before relaxing and in one cell of its face, in S, Mo at 1.6 Å", "Pd₂Si ends, before relaxing and in one cell of its face, in Pd₃Si, Pd₃Si₂ at 1.7 Å"], "other_endings": ["in the same DFT with Pd₂Si ending in Pd₃Si₂, Pd₃Si at 1.7 Å, which ranks 0.13 J/m² behind: electron barrier 0.36 eV, hole barrier 1.05 eV, dipole −0.12 eV and work of separation 1.01 J/m², with a bare work function of 4.56 eV for Pd₂Si and Pd–S nearest across (its joined cell's furthest atom, of Si, moved 0.78 Å)"], "bonding": "shortest distance across 2.37 Å (Si–S, the film's atom first); contacts within 1.17 times their covalent radii and 0.7 Å of both atoms' shortest: Si–S 2.9 per nm² at 2.37 Å, Pd–S 8.6 per nm² at 2.43–2.44 Å", "structure": {"cell_A": [[6.355, 0.0, 0.0], [-3.178, 5.504, 0.0], [0.0, 0.0, 50.4]], "symbols": "S Mo S S Mo S S Mo S S Mo S S Mo S S Mo S S Mo S S Mo S S Mo S S Mo S S Mo S S Mo S S Mo S S Mo S S Mo S S Mo S Pd Pd Pd Si Si Pd Pd Pd Si Pd Pd Pd Si Si Pd Pd Pd Si Pd Pd Pd Si Si Pd Pd Pd Si Pd Pd Pd Si Si Pd Pd Pd Si", "substrate_atoms": 48, "positions_from_the_learned_potential_A": [[1.59, 0.93, 7.03], [1.59, 2.76, 8.59], [1.59, 0.93, 10.14], [-0.0, 0.0, 13.18], [-0.0, 1.83, 14.73], [0.0, 0.0, 16.29], [-0.0, 1.83, 19.38], [1.59, 0.92, 20.93], [0.0, 1.83, 22.49], [1.59, 0.91, 25.48], [1.6, 2.75, 27.05], [1.57, 0.91, 28.62], [-0.0, 3.68, 7.03], [3.18, 0.01, 8.59], [-0.0, 3.68, 10.14], [4.77, 2.75, 13.18], [-1.59, 4.59, 14.73], [-1.59, 2.75, 16.29], [-1.59, 4.59, 19.38], [-0.0, 3.67, 20.93], [-1.59, 4.59, 22.49], [0.02, 3.67, 25.48], [-0.01, 5.5, 27.04], [0.03, 3.69, 28.61], [4.76, 0.93, 7.03], [-1.59, 2.76, 8.59], [4.76, 0.93, 10.14], [3.18, 0.0, 13.18], [3.18, 1.83, 14.73], [3.18, 0.0, 16.29], [3.18, 1.83, 19.38], [4.77, 0.92, 20.93], [3.18, 1.83, 22.49], [4.78, 0.91, 25.48], [-1.56, 2.77, 27.04], [4.78, 0.91, 28.53], [3.18, 3.68, 7.03], [-0.0, 0.01, 8.59], [3.18, 3.68, 10.14], [1.59, 2.75, 13.18], [1.59, 4.59, 14.73], [1.59, 2.75, 16.29], [1.59, 4.59, 19.38], [3.18, 3.67, 20.93], [1.59, 4.59, 22.49], [3.19, 3.65, 25.48], [-3.15, 5.47, 27.04], [3.21, 3.63, 28.62], [3.07, 0.91, 43.36], [-0.71, 2.4, 43.37], [2.47, 4.93, 43.37], [-1.57, 4.58, 43.1], [1.61, 2.75, 43.09], [0.93, 0.91, 41.58], [0.36, 4.26, 41.57], [3.55, 3.07, 41.58], [4.79, 0.91, 41.66], [3.13, 0.92, 39.8], [-0.73, 2.35, 39.8], [2.44, 4.98, 39.8], [-1.56, 4.58, 39.74], [1.61, 2.75, 39.73], [0.96, 0.91, 38.01], [0.34, 4.24, 38.01], [3.54, 3.1, 38.01], [4.79, 0.91, 38.01], [3.13, 0.91, 36.21], [-0.73, 2.36, 36.21], [2.44, 4.98, 36.21], [-1.56, 4.58, 36.21], [1.61, 2.75, 36.21], [0.97, 0.92, 34.44], [0.36, 4.22, 34.44], [3.51, 3.1, 34.44], [4.79, 0.91, 34.45], [3.13, 0.89, 32.67], [-0.75, 2.37, 32.68], [2.47, 4.99, 32.67], [-1.56, 4.59, 32.46], [1.61, 2.75, 32.62], [0.93, 1.0, 30.95], [0.43, 4.22, 30.95], [3.48, 3.04, 30.95], [4.79, 0.92, 30.86]], "relaxed_positions_A": [[1.59, 0.93, 7.03], [1.59, 2.76, 8.59], [1.59, 0.93, 10.14], [0.0, 0.0, 13.18], [0.0, 1.83, 14.73], [0.0, 0.0, 16.29], [0.0, 1.83, 19.38], [1.59, 0.92, 20.93], [0.0, 1.83, 22.49], [1.58, 0.92, 25.5], [1.6, 2.75, 27.06], [1.56, 0.92, 28.64], [-0.0, 3.68, 7.03], [3.18, 0.01, 8.59], [-0.0, 3.68, 10.14], [4.77, 2.75, 13.18], [-1.59, 4.59, 14.73], [-1.59, 2.75, 16.29], [-1.59, 4.59, 19.38], [0.0, 3.67, 20.93], [-1.59, 4.59, 22.49], [0.02, 3.68, 25.5], [-0.02, 5.51, 27.04], [0.03, 3.7, 28.64], [4.76, 0.93, 7.03], [-1.59, 2.76, 8.59], [4.76, 0.93, 10.14], [3.18, 0.0, 13.18], [3.18, 1.83, 14.73], [3.18, 0.0, 16.29], [3.18, 1.83, 19.38], [4.77, 0.92, 20.93], [3.18, 1.83, 22.49], [4.77, 0.91, 25.5], [-1.56, 2.77, 27.05], [4.77, 0.91, 28.55], [3.18, 3.68, 7.03], [-0.0, 0.01, 8.59], [3.18, 3.68, 10.14], [1.59, 2.75, 13.18], [1.59, 4.59, 14.73], [1.59, 2.75, 16.29], [1.59, 4.59, 19.38], [3.18, 3.67, 20.93], [1.59, 4.59, 22.49], [3.19, 3.65, 25.5], [-3.16, 5.47, 27.05], [3.2, 3.63, 28.64], [3.07, 0.92, 43.43], [-0.71, 2.4, 43.43], [2.46, 4.93, 43.43], [-1.57, 4.58, 43.16], [1.61, 2.75, 43.16], [0.92, 0.91, 41.64], [0.36, 4.27, 41.64], [3.54, 3.07, 41.64], [4.78, 0.92, 41.73], [3.12, 0.92, 39.87], [-0.74, 2.36, 39.87], [2.44, 4.98, 39.87], [-1.57, 4.59, 39.8], [1.61, 2.75, 39.8], [0.95, 0.91, 38.08], [0.34, 4.24, 38.08], [3.53, 3.1, 38.08], [4.79, 0.92, 38.08], [3.12, 0.91, 36.28], [-0.74, 2.36, 36.28], [2.44, 4.98, 36.28], [-1.57, 4.58, 36.28], [1.61, 2.75, 36.28], [0.95, 0.93, 34.51], [0.36, 4.23, 34.51], [3.51, 3.09, 34.51], [4.78, 0.92, 34.5], [3.11, 0.89, 32.72], [-0.75, 2.37, 32.72], [2.46, 4.98, 32.73], [-1.57, 4.58, 32.58], [1.61, 2.75, 32.68], [0.91, 0.98, 30.98], [0.42, 4.24, 30.99], [3.49, 3.03, 30.98], [4.78, 0.91, 30.92]], "largest_force_eV_per_A": 0.048}, "run_times": ["structure search with the learned potential PET-MAD and D3 (84 atoms): 110 s on 16 vCPUs (AMD EPYC).", "r²SCAN+rVV10 potentials and edges of a bulk crystal in our DFT code (3 atoms): 9 s on 16 vCPUs (AMD EPYC).", "HSE06 band edges of a bulk crystal in our DFT code (3 atoms): 17 s on 16 vCPUs (AMD EPYC).", "r²SCAN+rVV10 relaxation of a slab in our DFT code, 5 runs (36 to 84 atoms): 29 to 264 s each on 16 vCPUs (AMD EPYC, Intel Xeon).", "r²SCAN+rVV10 single point of a slab in our DFT code, 5 runs (36 to 84 atoms): 41 to 240 s each on 16 vCPUs (AMD EPYC)."]}